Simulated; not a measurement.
{"series": "The size of Au on a site of Hf in crystals with a gap, at the charge -1", "what_changes": "the host", "about": "These values are gathered from the members' own records, and the series may have further members that aren't given here. A pair of members is compared in the methods that have both. The methods disagree on it if two put it in opposite orders, each by more than any stated margin, and it's otherwise too close to tell if one is within that margin. Signs are counted likewise. A percentage is null where the mean size is within the margin. Agreement between methods doesn't show that they're right.", "quantities": [{"quantity": "the relaxation volume with the Fermi level tied to the valence band's edge, in Å³", "methods_and_checks": ["Plane-wave PAW DFT, from supercells' stresses, with each method on its own lattice. Against measurements, and as a share of their mean size, HSE06 missed the volumes of 12 dopants in Si, Ge, GaAs and diamond by 20% on average, the pressure shifts of 16 levels in Si, Ge, GaAs and InP by 19%, and the traceless dipoles of 6 defects in Si and diamond by 26%, with every clear sign right. Most of those levels' shifts are largely the band's own. No other host was checked, and so no oxide or nitride."], "members": [{"member": "monoclinic HfO2", "HSE06": 4.7, "DD-r²SCAN": 4.3, "r²SCAN": 4.6, "HSEsol": 4.8}, {"member": "polar Hf0.5Zr0.5O2 with its cations ordered", "HSE06": 1.1, "DD-r²SCAN": 0.8, "r²SCAN": 1.1}], "agreement": {"margin": 0.7, "all methods": {"on_each_member's_sign": {"agree": 2, "disagree": 0}, "on_each_pair's_order": {"agree": 1, "disagree": 0}}, "DD-r²SCAN against HSE06": {"on_each_member's_sign": {"agree": 2, "disagree": 0}, "on_each_pair's_order": {"agree": 1, "disagree": 0}, "mean_difference": -0.35, "mean_absolute_difference_as_percent_of_the_mean_size": 12.1, "mean_absolute_difference_in_changes_between_members_as_percent_of_their_mean_size": 2.8}, "r²SCAN against HSE06": {"on_each_member's_sign": {"agree": 2, "disagree": 0}, "on_each_pair's_order": {"agree": 1, "disagree": 0}, "mean_difference": -0.05, "mean_absolute_difference_as_percent_of_the_mean_size": 1.7, "mean_absolute_difference_in_changes_between_members_as_percent_of_their_mean_size": 2.8}}}]}